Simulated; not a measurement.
{"formula": "GaTi2V2Se8", "space_group": "Imm2", "property": "altermagnetism and spin splitting", "method": {"name": "r²SCAN", "program": "dft", "known_error": "Its classing of a given order agreed with a second analysis for all 137 antiferromagnets in our tests, so it is as sure as the calculated order and structure."}, "notes": ["The remaining notes are on the crystal's structure and ground state.", "r²SCAN can choose the wrong magnetic order, or give one to a crystal that really has none."], "caution": "The crystal's structure or ground state is in some doubt; see the notes after the results.", "structure": {"cell": {"a": 7.324, "b": 7.381, "c": 10.476}, "sites": [["Ga", "2a", 0, 0, 0], ["Ti", "4d", 0, 0.2256, 0.3869], ["V", "4c", 0.2158, 0, 0.6044], ["Se", "4c", 0.2477, 0, 0.3639], ["Se", "4c", 0.2613, 0, 0.8563], ["Se", "4d", 0, 0.2604, 0.6186], ["Se", "4d", 0, 0.2759, 0.127]], "relaxed_in": "r²SCAN", "starting_structure": "a guess, made by putting other elements into another crystal's structure, and relaxing or resizing it with learned potentials"}, "values": {"is_altermagnet": false, "largest_spin_moment_within_a_sphere_μB": 1.9, "best_other_order_less_best_altermagnet_meV_per_magnetic_atom": -161}, "ground_state": {"method": "r²SCAN", "program": "dft", "energy_above_hull_meV_per_atom": 0, "magnetic_order": "antiferromagnetic"}, "notes_on_the_results": {"notes": ["In the calculated order, spins are parallel out to 4.16 Å, and opposed in half of the V–V pairs at 6.43 Å and in none at 7.32 Å. The real crystal's pattern can be another.", "It isn't an altermagnet, since a translation takes one spin's atoms to the other's, which makes the two spins' bands the same at every k-point. Of the orders that were searched, the best altermagnet lies 161 meV per V higher. That compares the best order of each sort on the structure and k-points of the search's rougher runs, and so leaves out what each gains by relaxing.", "The remaining notes are on the crystal's structure and ground state.", "Calculated moments can open a gap as narrow as this crystal's in one that is really a metal, as r²SCAN's do in TaSe₂, though a real gap may also be wider."]}}